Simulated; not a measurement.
{"property": "local vibrational modes of a defect", "host": "diamond", "formula": "C", "defect": "Al on a site of C paired with B on a site of C", "symbol": "Al_C–B_C", "charge": "-1", "space_group_of_the_host": "Fd-3m", "series": ["Local modes of B on a site of C paired with another defect, in diamond", "Local modes of Al_C–B_C in diamond, by charge", "Local modes of Al_C–B_C(-1) across hosts"], "method": "Every value is calculated by DFT, and not measured, in the plane-wave PAW program VASP 6.6.1, and is in the meta-GGA r²SCAN unless it's under another method's name. The cell has 96 sites, on the lattice of r²SCAN in our DFT code, with one mean-value k-point, a cutoff of 500 eV and the PAW files Al, B_GW and C_GW_new. Its charge has a uniform background, and its forces no correction for that. Each run began with a rough one in PBEsol, from neutral atoms, whose mismatch in charge can set off a BRMIX warning there. The form and spin that it starts from were the lowest at this charge in HSE06, in a search of many sites, shapes and spins in our DFT code, on an earlier build, in which this charge is stable for some Fermi levels. That leaves out states whose carrier spreads into the host's bands. Such a search misses a lower form in about 4% of cases. r²SCAN relaxed that start, and moved the light atom (B#1) by ±0.02 Å along three axes. The other force constants began as the perfect supercell's in r²SCAN, with guessed springs for new bonds. Those that a local mode needs were then calculated, by further moves along it, until at least 95% of it lay along calculated moves. That analysis is by our own code. To compare methods, the screened hybrid HSE06 and the GGAs PBEsol and RPBE were each set to relax the defect in that cell, and to move one light atom there along its stiffest axis. All keep that one lattice. Each method's own would change its values. There is no dispersion term, spin–orbit coupling, temperature or zero-point expansion of the lattice.", "lab_check": "For modes of heavier atoms, r²SCAN passed a check against 45 measured lines in semiconductors, with none in an oxide. It found no mode for one. Its harmonic values of the rest were 2.0% off on average and 9% at worst, and its changes between defects in one host were 8% off, with the right sign in 269 of the 270 that were over 3%. HSE06 was about 2% off, and PBEsol and RPBE 3 to 4% too low. Over both H and heavier atoms, 45 isotope shifts were 4.6% off. Most of the measured lines were read in abstracts, reviews and tables, and no mode in a gap of the host's bands was among them.", "known_error": "In 95 defects in oxides, nitrides and other crystals with wide gaps, a cell of about twice this size changed local modes by 0.5% on average and 2.6% at most, but for one that relaxed otherwise. A 2×2×2 k-mesh changed those of about 120 defects by 0.2% on average and 3% at most. Harder PAW files at 950 eV changed 115 defects' modes by 0.5% on average and 7% at most. Moving every atom changed three defects' by at most 0.2%. A mode near a band's edge can count as local in one cell and not in another, and one can be missed if it's weakly localised, above all in a gap, or if it lies mostly on a displaced neighbour. Under 1,000 cm⁻¹ HSE06's values, which come from its forces, are now and then rough. ", "definitions": "A local mode here lies outside the perfect crystal's phonon bands (over 1% above their top, or in a gap and 2.5% clear of them), and has at least 30% of its kinetic energy on the light atoms and their neighbours. The defect's other atoms may have modes of their own, which are given apart, and only where they were calculated and lie over 2% above the bands. The point group is that of the atoms within about 3 Å of the defect, to 0.05 Å. Modes that it makes degenerate are given as one, at their mean, since the cell's shape and its k-points can split them, and can lower the point group too. Wavenumbers are harmonic unless they're called anharmonic, and are for each element's commonest isotope. Whether a mode shows in infrared absorption or Raman scattering isn't calculated. A light atom's force constants and own wavenumbers are with every other atom held, along its three principal axes, and aren't lines of a spectrum. Its quartiles are those of the wavenumbers among which its kinetic energy along that axis is shared once all atoms move. Inside the host's bands these are rough, since they rest mostly on the perfect crystal's force constants, and are no sharp lines. A small v is a vacancy.", "structure_in_r²SCAN": {"shape": "One Al lies on a 4-fold site of C, with 3 C at 1.77 Å and 1 B at 1.85 Å. One B lies 0.34 Å from a 4-fold site of C, with 3 C at 1.53 Å and 1 Al at 1.85 Å. Those two atoms are 1.85 Å apart.", "point_group": "C3v", "atoms_Å": {"B#1": "0.000 0.000 0.000", "C#2": "-0.720 0.735 1.131", "C#3": "1.129 0.730 -0.729", "C#4": "-0.730 -1.128 -0.735", "Al#5": "1.073 -1.064 1.068"}, "largest_force_left_eV/Å": 0.01}, "electrons_in_r²SCAN": {"net_spin_μB": 1, "moments_in_the_atoms'_spheres_μB": {"B#1": 0.35, "Al#5": 0.13}, "least_gap_within_one_spin_at_the_k_point_eV": 2.47, "energies_of_other_net_spins_above_it_unrelaxed_eV": {"3 μB": 4.64}}, "top_of_the_host's_phonon_bands_in_r²SCAN": "1349 cm⁻¹, from the force constants of a perfect cell of 216 sites.", "local_modes": "In r²SCAN none was found about B#1, whose motion is shared among the host's own modes, or only weakly localised.", "light_atoms_in_r²SCAN": [{"atom": "B#1", "neighbours_Å": {"C#2": 1.529, "C#3": 1.529, "C#4": 1.531, "Al#5": 1.85}, "principal_axes": [{"axis": "0.69 -0.01 -0.72", "force_constant_eV/Å²": 43.7, "own_wavenumber_cm⁻¹": 1038, "quartiles_cm⁻¹": [680, 1060, 1320]}, {"axis": "-0.43 -0.81 -0.40", "force_constant_eV/Å²": 43.5, "own_wavenumber_cm⁻¹": 1037, "quartiles_cm⁻¹": [690, 1060, 1340]}, {"axis": "0.58 -0.59 0.56", "force_constant_eV/Å²": 38.9, "own_wavenumber_cm⁻¹": 980, "quartiles_cm⁻¹": [950, 1060, 1100]}]}], "own_wavenumber_of_B#1_along_its_stiffest_axis": {"by_method_cm⁻¹": {"r²SCAN": 1038, "HSE06": 1043, "PBEsol": 1028, "RPBE": 1035}, "methods'_range_as_%_of_their_mean": 1.5}, "bonds_by_method_Å": {"mean from B#1 to C#2, C#3 and C#4": {"r²SCAN": 1.53, "HSE06": 1.533, "PBEsol": 1.532, "RPBE": 1.531}}, "host_crystal": {"primitive_cell_Å": ["0.0000 1.7799 -1.7799", "-1.7799 -1.7799 0.0000", "0.0000 1.7799 1.7799"], "supercell_matrices": {"96 sites": [[2, 4, 4], [0, 4, 1], [-2, 0, 3]]}}, "run_times": ["r²SCAN relaxation, force constants and local modes, in VASP, in the small cell (96 atoms): 1,828 s on 16 vCPUs (AMD EPYC).", "HSE06 relaxation and displacements, in VASP, in the small cell (96 atoms): 710 s on 32 vCPUs (AMD EPYC).", "PBEsol relaxation and displacements, in VASP, in the small cell (96 atoms): 265 s on 16 vCPUs (Intel Xeon).", "RPBE relaxation and displacements, in VASP, in the small cell (96 atoms): 301 s on 16 vCPUs (AMD EPYC).", "r²SCAN single point at another spin, in VASP, in the small cell (96 atoms): 86 s on 16 vCPUs (Intel Xeon)."]}